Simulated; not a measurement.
{"title": "Ordered monolayers of R–CH=CH₂ (R = phenyl) on Si(111), with one H on each top Si atom", "method": "Plane-wave PAW DFT in VASP 6.6.1, at 0 K with no vibrations. rev-vdW-DF2 relaxed the structures, and r²SCAN+rVV10, optB88-vdW and BEEF-vdW are single points on those. The three vdW-DFs use VASP's recommended PAW datasets at 500 eV, and r²SCAN+rVV10 harder ones at 600 eV. The single points have real-space projectors, a dipole correction and on a metal a finer mesh of k-points than the relaxations. Smearing is Gaussian, of 0.15 eV on a metal and otherwise 0.03, and energies are extrapolated to none. At each density, rigid molecules with extended chains were packed from random starts, the learned potential PET-MAD-S with D3 relaxed and varied the best of those, and DFT relaxed the lowest few. The free molecule is the lowest of up to four conformers, with its chain extended.", "known_errors": "This kind of calculation missed our marks against measured monolayers, each of which was compared at its measured density, or else at the one with the lowest energy per molecule. For 33 layers the change of work function was off by 0.5 to 0.6 eV (69 to 87%, by the functional), mostly too negative, which is about as poor as guessing one value. Only 8 of those were measured from a clean face, and there rev-vdW-DF2 was off by 0.4 eV (56%). The tilts of 22 were off by 23° (109%), mostly too large. The thicknesses of 13 were off by 18%, and the densities of 18 by 19%, both mostly too small. The energies are unchecked. A second, harder search of 55 random layers found a packing over 0.1 eV lower for 3 of them, by up to 0.3 eV (16%). It moved their changes of work function, which depend strongly on the packing, by about 0.14 eV (12%) on average, and by up to 1.6 eV. Finer k-points moved 16 layers' energies by at most 0.02 eV (0.3% on average). The layer is a perfect crystal with at most three molecules in its cell, on a flat face. So small a cell can space the heads unevenly, which overstates a layer's crowding. A real layer has disordered chains, domains and pinholes, and may rebuild the face, as thiolates do on Cu, Ag and Au by binding adatoms. The search started from the stated form of the head, with acidic protons free to move, so another form may be lower. No barrier to forming the layer, or to its falling apart, was calculated. The energies leave out the entropy that a gas loses on binding, and any solvent, so they don't by themselves say which density forms. ", "face": {"name": "Si(111), with one H on each top Si atom", "made": "The slab was cut from the bulk crystal, with 3 bilayers and an H-capped back. The lowest bilayer and its H are held. It keeps the lattice constants of r²SCAN+rVV10, and was relaxed again in each layer's own cell."}, "molecule": {"formula": "C₈H₈", "smiles": "C=Cc1ccccc1", "R": "phenyl"}, "equation": "Si–H* + R–CH=CH₂ → Si–CH₂CH₂R*", "notation": "* marks what is on the face, and a negative energy is downhill from the clean face and the gas. A tilt is from the face's normal, and the thickness runs from the clean face's highest atom to each molecule's highest, both other than H, and is averaged over the cell's molecules. The change of work function is that of the vacuum level over the face, against that under the slab. It leaves out band bending.", "layers": [{"molecules_per_nm²": 5.21, "area_per_molecule_Å²": 19.2, "molecules_in_the_cell": 2, "k_points": "3×3", "energy_of_the_equation_per_molecule_eV": {"rev-vdW-DF2": -1.4, "r²SCAN+rVV10": -1.51, "optB88-vdW": -1.53, "BEEF-vdW": -0.86}, "energy_per_area_in_rev-vdW-DF2_eV_per_nm²": -7.3, "change_of_work_function_eV": {"rev-vdW-DF2": -0.72, "r²SCAN+rVV10": -0.7, "optB88-vdW": -0.72, "BEEF-vdW": -0.73}, "tilt_of_each_tail_degrees": [9, 7], "thickness_Å": 7.0, "each_molecule's_bonds_to_the_face_Å": ["C–Si 1.92", "C–Si 1.92"], "packings_relaxed_with_the_potential": 80, "DFT's_other_packings_above_it_eV_per_molecule": [0.06]}, {"molecules_per_nm²": 3.91, "area_per_molecule_Å²": 25.6, "molecules_in_the_cell": 2, "k_points": "2×3", "energy_of_the_equation_per_molecule_eV": {"rev-vdW-DF2": -1.68, "r²SCAN+rVV10": -1.76, "optB88-vdW": -1.81, "BEEF-vdW": -1.43}, "energy_per_area_in_rev-vdW-DF2_eV_per_nm²": -6.6, "change_of_work_function_eV": {"rev-vdW-DF2": -0.51, "r²SCAN+rVV10": -0.5, "optB88-vdW": -0.51, "BEEF-vdW": -0.51}, "tilt_of_each_tail_degrees": [20, 21], "thickness_Å": 6.8, "each_molecule's_bonds_to_the_face_Å": ["C–Si 1.92", "C–Si 1.92"], "packings_relaxed_with_the_potential": 80, "DFT's_other_packings_above_it_eV_per_molecule": [0.06, 0.08]}, {"molecules_per_nm²": 3.13, "area_per_molecule_Å²": 32.0, "molecules_in_the_cell": 2, "k_points": "2×3", "energy_of_the_equation_per_molecule_eV": {"rev-vdW-DF2": -1.57, "r²SCAN+rVV10": -1.65, "optB88-vdW": -1.67, "BEEF-vdW": -1.36}, "energy_per_area_in_rev-vdW-DF2_eV_per_nm²": -4.9, "change_of_work_function_eV": {"rev-vdW-DF2": -0.42, "r²SCAN+rVV10": -0.41, "optB88-vdW": -0.42, "BEEF-vdW": -0.41}, "tilt_of_each_tail_degrees": [16, 19], "thickness_Å": 6.9, "each_molecule's_bonds_to_the_face_Å": ["C–Si 1.91", "C–Si 1.91"], "packings_relaxed_with_the_potential": 76, "DFT's_other_packings_above_it_eV_per_molecule": [0.01, 0.02]}], "between_the_densities": {"molecules_per_nm²_with_the_lowest_energy_per_molecule": {"rev-vdW-DF2": 3.91, "r²SCAN+rVV10": 3.91, "optB88-vdW": 3.91, "BEEF-vdW": 3.91}, "one_density_is_within_0.05_eV_of_the_lowest_in_every_method": true, "energy_of_each_added_molecule_eV": {"from 3.13 to 3.91 per nm²": {"rev-vdW-DF2": -2.1, "r²SCAN+rVV10": -2.2, "optB88-vdW": -2.4, "BEEF-vdW": -1.7}, "from 3.91 to 5.21 per nm²": {"rev-vdW-DF2": -0.5, "r²SCAN+rVV10": -0.8, "optB88-vdW": -0.7, "BEEF-vdW": 0.8}}, "note": "An added molecule's energy is a small difference between two layers, which magnifies their errors several times."}, "structure_of_one_layer": {"molecules_per_nm²": 3.91, "cell_Å": [[-3.844, 6.657, 0.0], [-5.766, -3.329, 0.0], [0.0, 0.0, 36.0]], "atoms_Å": ["Si -5.77 1.11 2.50 held", "H -5.77 1.11 1.00 held", "Si -1.92 3.33 3.28 held", "Si -3.84 0.00 5.64", "Si -5.76 -1.11 6.44", "Si -1.91 -1.13 8.79", "Si -3.83 -2.23 9.61", "Si -3.84 -2.22 2.50 held", "H -3.84 -2.22 1.00 held", "Si 0.00 0.00 3.28 held", "Si -5.77 3.32 5.64", "Si -7.69 2.22 6.43", "Si -3.82 2.24 8.80", "Si -5.76 1.13 9.54", "H -5.76 1.17 11.05", "Si -1.92 1.11 2.50 held", "H -1.92 1.11 1.00 held", "Si -3.84 0.00 3.28 held", "Si -0.00 0.00 5.64", "Si -1.93 -1.11 6.43", "Si -7.70 2.23 8.79", "Si -3.84 4.45 9.61", "Si -3.84 4.44 2.50 held", "H -3.84 4.44 1.00 held", "Si -5.77 3.33 3.28 held", "Si -1.92 3.33 5.64", "Si -3.84 2.22 6.44", "Si -5.74 -1.10 8.80", "Si -1.90 1.10 9.54", "H -1.87 1.08 11.05", "C -3.95 -2.38 11.52", "C -3.78 -1.09 12.35", "C -4.21 -1.31 13.78", "C -5.58 -1.28 14.10", "C -6.01 -1.51 15.41", "C -5.07 -1.77 16.41", "C -3.71 -1.80 16.10", "C -3.28 -1.57 14.79", "H -4.95 -2.80 11.71", "H -3.23 -3.14 11.86", "H -4.38 -0.28 11.90", "H -2.73 -0.76 12.31", "H -6.31 -1.07 13.32", "H -7.08 -1.48 15.64", "H -5.40 -1.95 17.44", "H -2.97 -2.01 16.88", "H -2.21 -1.59 14.56", "C -4.03 4.42 11.52", "C -2.83 3.93 12.34", "C -3.23 3.65 13.77", "C -3.89 2.45 14.08", "C -4.32 2.18 15.39", "C -4.09 3.12 16.40", "C -3.44 4.32 16.10", "C -3.01 4.58 14.79", "H -4.34 5.42 11.87", "H -4.89 3.75 11.71", "H -2.02 4.68 12.32", "H -2.42 3.00 11.89", "H -4.06 1.71 13.29", "H -4.82 1.23 15.61", "H -4.42 2.91 17.42", "H -3.26 5.06 16.88", "H -2.50 5.53 14.57"]}, "run_times": ["rev-vdW-DF2 relaxation of a molecule in VASP, with the learned potential PET-MAD-S choosing the steps (16 atoms): 182 s on 32 vCPUs (AMD EPYC).", "single points of a molecule in VASP, in rev-vdW-DF2, optB88-vdW, BEEF-vdW (16 atoms): 228 s on 32 vCPUs (AMD EPYC).", "single points of a molecule in VASP, in r²SCAN+rVV10 (16 atoms): 227 s on 32 vCPUs (AMD EPYC).", "search over packings with the learned potential PET-MAD-S and D3, 3 runs (56 to 72 atoms): 357 to 546 s each on 32 vCPUs (AMD EPYC).", "rev-vdW-DF2 relaxation in VASP, with the learned potential PET-MAD-S choosing the steps, 8 runs (56 to 72 atoms): 185 to 503 s each on 32 vCPUs (AMD EPYC).", "rev-vdW-DF2 relaxation in VASP, with the learned potential PET-MAD-S choosing the steps, 7 runs (24 to 40 atoms): 157 to 319 s each on 16 vCPUs (AMD EPYC, Intel Xeon).", "single points in VASP, in rev-vdW-DF2, optB88-vdW, BEEF-vdW, 3 runs (56 to 72 atoms): 199 to 318 s each on 32 vCPUs (AMD EPYC, Intel Xeon).", "single points in VASP, in r²SCAN+rVV10, 6 runs (24 to 72 atoms): 136 to 388 s each on 32 vCPUs (AMD EPYC, Intel Xeon).", "single points in VASP, in rev-vdW-DF2, with spin, 3 runs (56 to 72 atoms): 189 to 197 s each on 32 vCPUs (AMD EPYC).", "single points in VASP, in rev-vdW-DF2, optB88-vdW, BEEF-vdW, 3 runs (24 to 40 atoms): 226 to 388 s each on 16 vCPUs (AMD EPYC, Intel Xeon)."]}